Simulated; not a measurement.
{"reaction": "Ru(C2H5)Cp(CO) + HI → RuH(C2H5)CpI(CO)", "what": "Oxidative addition in the gas: the metal inserts into the I–H bond of HI.", "abbreviations": {"Cp": "cyclopentadienyl, C5H5"}, "about": "One reaction of two uncharged molecules in the gas. The first is a precursor for atomic layer or chemical vapour deposition, a fragment of one or the product of its earlier exchanges, and the other a co-reactant, etchant, by-product or radical that it may meet. Such reactions run where doses overlap, and are only analogues of those on a surface. The reaction was listed by rule, so the same pair may react faster in another way, and its molecules may never have been made. Each is taken as a monomer, though some, such as BH3 and many of Al's, dimerise. Formulas show which atoms are joined, and no multiple bonds.", "method": {"program": "PySCF 2.15.1, in Gaussian basis sets with density fitting. Elements beyond Kr have scalar-relativistic core potentials, and lighter ones no relativity.", "search": "The learned potential OrbMol-v2 searched each molecule's shapes, conformers and spins. It sought the path from random guesses with the bonds half made, and by drawing the free molecules together, and followed each saddle down on both sides. Isomers of one complex are taken to interconvert freely.", "structures": "The lowest few forms of each molecule and the lowest path's saddles were relaxed in ωB97X-D3(BJ), in def2-TZVP with def2-SVP on C and H. So were that path's intermediates, and the reactants' complex and the deepest one where the potential binds them by over 34 kJ/mol, in one whole spin. That functional also gave the harmonic vibrations (by finite differences), the dipoles, the Mayer bond orders and the Hirshfeld charges, whose free atoms are spherical, spin-restricted Hartree–Fock ones.", "energies": "Single points on those structures in def2-TZVPD, with no counterpoise correction. ωB97M-V is the main method, and each molecule has the spin that is lowest in it. Open shells are unrestricted, and so is a singlet saddle, pair's complex or molecule with a partly filled d shell, where ωB97X-D3(BJ) finds that lower. Those states were tested for stability only in that functional, from which the others start. The d⁰ molecules of Cr, Ru and Os were tested too, unless a doubt says otherwise, but are taken as open shells only where all four functionals prefer that by 8 kJ/mol or more, since exact exchange favours it. Other singlet molecules are restricted and untested. r²SCAN has no exact exchange, and usually puts barriers too low. Spin–orbit coupling is left out, but for the levels of free O, OH and halogen atoms, which are from separate first-order PBE0 runs in our DFT code.", "thermal_terms": "Ideal gases at 1 bar, of rigid rotors with unscaled harmonic vibrations, each in one conformer. The entropy of modes under about 100 cm⁻¹ is damped by Grimme's formula. All the methods share these terms.", "rates": "Transition-state theory from the free reactants over each saddle, with Eckart's tunnelling. That is in series with their meeting, as hard spheres 5 Å across, and with the products' parting, by detailed balance with such a meeting (or for a single product, with its falling apart at kT/h). They're forward rates, in the limit of high pressure, with any complex in a steady state. An error of 10 kJ/mol changes one eightfold at 300 °C. The shared entropies' error can be tenfold too, and isn't in the spread."}, "known_errors": ["Against measurements on small molecules, ωB97M-V missed three of our five marks. Its reaction enthalpies are off by 7 kJ/mol on average (8%) in 27 cases with no transition metal, which passed, and by 20 (24%) in 14 with one, which missed. Its 16 rates of abstraction are off threefold on average, which passed. Its 12 other rates are off twentyfold, and their changes between like cases by 106%, which missed. The worst are its only two of transition metals: Ti(NMe2)4 with NH3 is ten million times too slow, for no known reason, and Fe(CO)4 with H2, which changes spin, 20,000 times too fast. Its 20 activation energies are off by 7 kJ/mol (42%), which missed. In that order CCSD(T), which lacks that Ti case, is off by 6%, 16%, elevenfold, eightfold and 21%. Four more cases have no calculated rate. Nearly all the rates are of silanes and germanes, and none is of Mo, W, Ru, Rh or Ir, nor of an exchange between centres, a silylation, an addition to an oxo or a transfer of O.", "In 47 random cases with a rate, most of them small, a separate search from other random starts gave one over ten times higher in 1 (2%), by 300,000 times, and over ten times lower in 2.", "DFT refines only the potential's lowest saddle for a stage, unless that fails. "], "molecules": {"Ru(C2H5)Cp(CO)": {"spin": "singlet", "charges_e": ["Ru +0.29"], "dipole_D": 2.5, "symmetry_number": 1}, "HI": {"spin": "singlet", "reacting_bonds": ["I–H 1.61 Å, order 0.99"], "charges_e": ["I -0.06"], "dipole_D": 0.51, "symmetry_number": 1}, "RuH(C2H5)CpI(CO)": {"spin": "singlet", "reacting_bonds": ["Ru–I 2.66 Å, order 0.90", "Ru–H 1.57 Å, order 0.75"], "charges_e": ["Ru +0.34"], "dipole_D": 5.73, "symmetry_number": 1}}, "the_parted_bond_in_the_product": "I–H 2.55 Å, order 0.04", "reaction_enthalpy_at_298_K_kJ_mol": {"ωB97M-V": -80.1, "PW6B95-D3(BJ)": -79.0, "PBE0-D3(BJ)": -86.1, "r²SCAN-D4": -91.4, "range": "12.4 kJ/mol, 15% of their mean size", "signs": "agree"}, "of_which_zero_point_kJ_mol": 16.6, "reaction_entropy_at_298_K_J_mol_K": -150.6, "ωB97M-V_reaction_free_energy_at_1_bar_kJ_mol": {"100 °C": -23.6, "200 °C": -8.1, "300 °C": 7.3, "400 °C": 22.6}, "paths": [{"whole_spin": "singlet", "tries": 208, "path": "The lowest found. A lower one may exist.", "stages": [{"imaginary_mode_cm-1": "719i", "enthalpy_over_the_free_reactants_at_298_K_kJ_mol": {"ωB97M-V": 18.3, "PW6B95-D3(BJ)": 16.6, "PBE0-D3(BJ)": 14.2, "r²SCAN-D4": 14.5, "range": "4.1 kJ/mol, 26% of their mean size", "signs": "agree"}, "of_which_zero_point_kJ_mol": 4.8, "entropy_at_298_K_J_mol_K": -133.3, "parting": ["I–H 1.62 Å, order 0.89"], "forming": ["Ru–I 2.75 Å, order 0.53", "Ru–H 2.48 Å, order 0.07"], "charge_on_the_first_reactants_atoms_e": -0.17, "structure_Å": "Ru 0.00 0.00 0.00; C 0.98 0.68 -1.76; H 1.96 0.18 -1.78; H 1.20 1.77 -1.69; C 0.24 0.42 -3.06; H 0.81 0.77 -3.94; H 0.04 -0.66 -3.22; H -0.74 0.92 -3.09; C -1.04 -1.75 -0.70; H -1.69 -1.76 -1.58; C 0.35 -2.10 -0.68; H 0.96 -2.33 -1.55; C 0.81 -2.01 0.65; H 1.83 -2.17 0.99; C -0.31 -1.65 1.50; H -0.29 -1.55 2.58; C -1.45 -1.52 0.66; H -2.46 -1.27 0.99; C -1.19 1.38 -0.29; O -1.97 2.20 -0.51; I 1.83 1.54 1.36; H 0.41 1.27 2.10"}]}], "rates": {"°C": [100, 200, 300, 400], "log10_rate_constant_cm3_per_molecule_and_s": {"ωB97M-V": [-15.9, -15.3, -14.8, -14.5], "PW6B95-D3(BJ)": [-15.6, -15.1, -14.7, -14.4], "PBE0-D3(BJ)": [-15.3, -14.8, -14.5, -14.2], "r²SCAN-D4": [-15.3, -14.8, -14.5, -14.2], "range": [0.6, 0.5, 0.3, 0.3]}, "ωB97M-V_log10_chance_per_collision": [-6.3, -5.7, -5.3, -5.0], "ωB97M-V_limited_at_300_°C_by": "a saddle", "ωB97M-V_tunnelling_factor_at_the_highest_saddle": [1.4, 1.2, 1.2, 1.1]}, "doubts": ["A single product has to lose its energy in collisions, so at a reactor's low pressure the rate can be far lower, or the product may fall apart in another way.", "Some of these results are doubtful; see the notes after them."], "notes_on_the_results": {"doubts": ["In ωB97X-D3(BJ) RuH(C2H5)CpI(CO) has a singlet form at least 61 kJ/mol lower, in which a new C–H bond has formed, so it may not last."]}, "run_times": ["search over shapes, conformers and spins, with the learned potential OrbMol-v2, 3 runs (2 to 22 atoms): 7 to 278 s each on 4 vCPUs (AMD EPYC, Intel Xeon).", "ωB97X-D3(BJ) relaxations and vibrations, and single points in four functionals, in PySCF, 2 runs (20 to 22 atoms): 1,433 to 4,311 s each on 8 vCPUs (AMD EPYC).", "ωB97X-D3(BJ) relaxations and vibrations, and single points in four functionals, in PySCF (2 atoms): 11 s on 4 vCPUs (AMD EPYC).", "search for a reaction's path, with the learned potential OrbMol-v2, 2 runs (22 atoms): 442 to 599 s each on 16 vCPUs (AMD EPYC, Intel Xeon).", "ωB97X-D3(BJ) saddle search and vibrations, and single points in four functionals, in PySCF (22 atoms): 2,770 s on 8 vCPUs (Intel Xeon)."]}